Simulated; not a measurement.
{"property": "wetting of a surface by a metal: the energies of its first pseudomorphic layers", "metal": "Cu", "substrate": "Pd(110)", "series": ["Whole layers on Pd(110), by the metal", "Whole layers of Cu, by the substrate"], "slab": "The slab was cut from the bulk crystal, and its lowest 3 atoms are held. Its cell has 11 atoms.", "method": "Plane-wave PAW DFT, with a dipole correction, a 17×12 k-mesh shifted off Γ and 0.15 eV of Gaussian smearing, from which the energies are extrapolated to none. r²SCAN+rVV10 (cutoff 450 eV) chose the structures. PBEsol (420 eV), rev-vdW-DF2 (420 eV) and RPBE (420 eV) relaxed those again wherever they give a value, with no wider search. Each of these has its own lattice constant. In the DFT code each final energy had a search for lower electronic states with collinear spins, which doesn't try every magnetic order. There is no spin–orbit, zero-point or thermal term, and no vibrations were calculated. The free atom is in each method's lowest state, which needn't be the real atom's.", "search": "Each layer has one atom in the face's smallest cell. It was relaxed from each deep hollow of the best stack so far. The stacks of two and three were also built whole on the clean slab, with each layer in either of its two deepest places, and relaxed. Each method then relaxed the best again from a shifted start with no symmetry, while the other places may be saddles. The buried layer began as the first, with its atom and the substrate's top one swapped. The face's smallest cell allows nothing with a longer period, such as a slightly denser or looser layer, a dislocation, a ripple, or an alloy or antiferromagnetic order within a layer, any of which could lie lower. The clean face is unreconstructed too, which favours wetting where the real one reconstructs.", "definitions": "A layer's energy is the best stack's with it less the best without it, for each atom, over the unstrained bulk metal. If the first is negative, a whole layer is lower than large islands on this bare surface, so the metal wets it in equilibrium. If it's positive, this pseudomorphic layer alone doesn't wet.", "known_errors": "This method missed our own mark against measurements. In r²SCAN+rVV10 the first layer's sign gave the observed growth in 29 of 35 pairs, and wrongly said 'wets' in 1 and 'does not wet' in 5, while guessing that metals alone are wetted gets 29. Most of the latter misses are cobalt's. Real growth needn't be in equilibrium, and no nitride or carbide was among those pairs. On twelve of their own faces, metals' layers, which should be zero, were within 0.04 eV of it (about 1% of their cohesive energies). The smallest cell can hold a layer that isn't stable. ", "doubts": ["Some of these results are doubtful; see the notes after them."], "layers'_energies_over_the_bulk_metal_eV": {"layer 1": {"r²SCAN+rVV10": -0.23, "PBEsol": -0.27, "rev-vdW-DF2": -0.3, "RPBE": -0.22}, "layer 2": {"r²SCAN+rVV10": 0.21, "PBEsol": 0.18, "rev-vdW-DF2": 0.13, "RPBE": 0.13}, "layer 3": {"r²SCAN+rVV10": -0.13, "PBEsol": -0.1, "rev-vdW-DF2": -0.08, "RPBE": -0.07}}, "agreement_on_the_sign": {"layer 1": "all 4 methods agree", "layer 2": "all 4 methods agree", "layer 3": "all 4 methods agree"}, "first_layer's_change_of_the_surface_energy_J_per_m2": {"r²SCAN+rVV10": -0.34, "PBEsol": -0.41, "rev-vdW-DF2": -0.45, "RPBE": -0.31}, "first_layer's_binding_against_free_atoms_eV": {"r²SCAN+rVV10": 4.36, "PBEsol": 4.35, "rev-vdW-DF2": 3.9, "RPBE": 3.25}, "first_layer_buried_under_the_substrate's_top_layer_over_lying_on_it_eV": {"r²SCAN+rVV10": 0.1, "PBEsol": 0.13, "rev-vdW-DF2": 0.12, "RPBE": 0.04}, "free_atom's_unpaired_electrons": {"r²SCAN+rVV10": 1.0, "PBEsol": 1.0, "rev-vdW-DF2": 1.0, "RPBE": 1.0}, "bulk_metal_cohesive_energy_eV": {"r²SCAN+rVV10": 4.14, "PBEsol": 4.08, "rev-vdW-DF2": 3.6, "RPBE": 3.04}, "in_r²SCAN+rVV10": {"surface_cell_ang": [[2.751, 0.0], [0.0, 3.89]], "bulk_metal": "fcc, with a = 3.561 Å", "principal_strains_of_the_layers_percent": {"against its own fcc (110)": [9.3, 9.3]}, "clean_slab": {"work_function_eV": 4.79}, "with 1 layer": {"neighbours_beneath_from_the_first_layer_up": ["1 Pd at 2.51 Å and 4 Pd at 2.59 Å, and straight above Pd at a depth of 2.51 Å"], "bader_charges_from_the_first_layer_up_e": [0.2], "Hirshfeld_moments_from_the_first_layer_up_muB": [0.05], "top_layer's_d_band_centre_within_-10_to_8_eV_of_the_Fermi_level_eV": -1.73, "work_function_eV": 4.75, "atoms_ang": ["Pd 0.000 0.000 2.000", "Pd 1.376 1.945 3.376", "Pd 0.000 0.000 4.751", "Pd 1.376 1.945 6.139", "Pd 0.000 0.000 7.506", "Pd 1.376 1.945 8.888", "Pd 0.000 0.000 10.263", "Pd 1.376 1.945 11.641", "Pd 0.000 0.000 13.025", "Pd 1.376 1.945 14.386", "Pd 0.000 0.000 15.877", "Cu 1.376 1.945 16.892"]}, "with 2 layers": {"neighbours_beneath_from_the_first_layer_up": ["1 Pd at 2.69 Å, 2 Pd at 2.72 Å and 2 Pd at 2.73 Å, and straight above Pd at a depth of 2.69 Å", "1 Pd at 2.40 Å, 2 Cu at 2.61 Å and 2 Cu at 2.62 Å, and straight above Pd at a depth of 2.39 Å"], "top_layer's_other_places_over_this_one_eV": {"2 Cu at 2.32 Å and 2 Pd at 2.65 Å": 0.16}, "bader_charges_from_the_first_layer_up_e": [0.13, 0.05], "Hirshfeld_moments_from_the_first_layer_up_muB": [0.0, 0.01], "top_layer's_d_band_centre_within_-10_to_8_eV_of_the_Fermi_level_eV": -2.0, "work_function_eV": 4.26, "atoms_ang": ["Pd 0.000 0.000 2.000", "Pd 1.376 1.945 3.376", "Pd 0.000 0.000 4.751", "Pd 1.375 1.945 6.141", "Pd 0.000 0.000 7.505", "Pd 1.375 1.945 8.889", "Pd 0.000 0.000 10.266", "Pd 1.376 1.945 11.641", "Pd 0.001 0.000 13.026", "Pd 1.376 1.945 14.418", "Pd 0.002 0.000 15.781", "Cu 1.386 1.945 17.103", "Cu 2.769 3.890 18.176"]}, "with 3 layers": {"neighbours_beneath_from_the_first_layer_up": ["1 Pd at 2.51 Å and 4 Pd at 2.59 Å, and straight above Pd at a depth of 2.51 Å", "2 Cu at 2.40 Å and 2 Pd at 2.79 Å", "2 Cu at 2.45 Å and 4 Cu at 2.46 Å"], "bader_charges_from_the_first_layer_up_e": [0.16, 0.03, 0.01], "Hirshfeld_moments_from_the_first_layer_up_muB": [0.01, 0.0, 0.0], "top_layer's_d_band_centre_within_-10_to_8_eV_of_the_Fermi_level_eV": -2.29, "work_function_eV": 4.78, "atoms_ang": ["Pd 0.000 0.000 2.000", "Pd 1.376 1.945 3.376", "Pd 0.000 0.000 4.751", "Pd 1.375 1.945 6.141", "Pd 0.000 0.000 7.508", "Pd 1.375 1.945 8.888", "Pd 0.000 0.000 10.269", "Pd 1.375 1.945 11.642", "Pd 0.000 0.000 13.039", "Pd 1.376 1.945 14.390", "Pd 0.001 0.000 15.879", "Cu 1.377 1.945 16.900", "Cu 4.129 3.890 18.302", "Cu 5.504 5.836 18.929"]}, "with the buried layer": {"top_atoms_ang": ["Pd 0.000 0.000 13.036", "Pd 1.376 1.945 14.380", "Cu 0.000 0.000 15.727", "Pd 1.376 1.945 16.934"]}}, "notes_on_the_results": {"doubts": ["The program questioned the state or energy of the stack of 1 in r²SCAN+rVV10 (unconfirmed_state), the stack of 2 in r²SCAN+rVV10 (unconfirmed_state), the stack of 3 in RPBE (unconfirmed_state), the buried layer in r²SCAN+rVV10 (unconfirmed_state), the buried layer in RPBE (unconfirmed_state), the clean slab in r²SCAN+rVV10 (unconfirmed_state) and the clean slab in RPBE (unconfirmed_state).", "The clean slab is magnetic in r²SCAN+rVV10 and RPBE, which may be an artefact, and the energies there include whatever of that magnetism the metal quenches.", "In r²SCAN+rVV10's stack of 3, the upper two layers differ in height by only 0.63 Å, and so are really one denser, buckled layer. The misfit strain of the open face doesn't describe it, and an energy that uses this stack includes that change of structure."]}, "run_times": ["r²SCAN+rVV10 relaxation of a bulk metal in the DFT code, 2 runs (1 atoms): 8 to 9 s each on 8 vCPUs (AMD EPYC).", "r²SCAN+rVV10 relaxation of a clean slab (11 atoms): 249 s on 16 vCPUs (AMD EPYC).", "r²SCAN+rVV10 relaxation of whole layers, with the search for lower states, in the DFT code, 18 runs (12 to 14 atoms): 277 to 584 s each on 8 vCPUs (AMD EPYC).", "r²SCAN+rVV10 relaxation of whole layers from a shifted start, with no symmetry, in the DFT code, 6 runs (12 to 14 atoms): 88 to 259 s each on 8 vCPUs (AMD EPYC).", "PBEsol relaxation of a bulk metal in the DFT code, 2 runs (1 atoms): 7 s each on 8 vCPUs (AMD EPYC).", "PBEsol relaxation of a clean slab (11 atoms): 46 s on 16 vCPUs (AMD EPYC).", "PBEsol relaxation of whole layers, with the search for lower states, in the DFT code, 4 runs (12 to 14 atoms): 112 to 139 s each on 8 vCPUs (AMD EPYC).", "PBEsol relaxation of whole layers from a shifted start, with no symmetry, in the DFT code, 4 runs (12 to 14 atoms): 44 to 85 s each on 8 vCPUs (AMD EPYC).", "rev-vdW-DF2 relaxation of a bulk metal in the DFT code, 2 runs (1 atoms): 8 to 9 s each on 8 vCPUs (AMD EPYC).", "rev-vdW-DF2 relaxation of a clean slab (11 atoms): 37 s on 16 vCPUs (AMD EPYC).", "rev-vdW-DF2 relaxation of whole layers, with the search for lower states, in the DFT code, 4 runs (12 to 14 atoms): 131 to 240 s each on 8 vCPUs (AMD EPYC).", "rev-vdW-DF2 relaxation of whole layers from a shifted start, with no symmetry, in the DFT code, 4 runs (12 to 14 atoms): 45 to 72 s each on 8 vCPUs (AMD EPYC).", "RPBE relaxation of a bulk metal in the DFT code, 2 runs (1 atoms): 6 to 12 s each on 8 vCPUs (AMD EPYC).", "RPBE relaxation of a clean slab (11 atoms): 29 s on 16 vCPUs (AMD EPYC).", "RPBE relaxation of whole layers, with the search for lower states, in the DFT code, 4 runs (12 to 14 atoms): 173 to 231 s each on 8 vCPUs (AMD EPYC).", "RPBE relaxation of whole layers from a shifted start, with no symmetry, in the DFT code, 4 runs (12 to 14 atoms): 69 to 111 s each on 8 vCPUs (AMD EPYC).", "r²SCAN+rVV10 single point of a clean slab, with the search for lower states, in the DFT code (11 atoms): 215 s on 16 vCPUs (AMD EPYC).", "r²SCAN+rVV10 states of a free atom in the DFT code (1 atoms): 31 s on 8 vCPUs (AMD EPYC).", "PBEsol single point of a clean slab, with the search for lower states, in the DFT code (11 atoms): 67 s on 16 vCPUs (AMD EPYC).", "PBEsol states of a free atom in the DFT code (1 atoms): 11 s on 8 vCPUs (AMD EPYC).", "rev-vdW-DF2 single point of a clean slab, with the search for lower states, in the DFT code (11 atoms): 74 s on 16 vCPUs (AMD EPYC).", "rev-vdW-DF2 states of a free atom in the DFT code (1 atoms): 23 s on 8 vCPUs (AMD EPYC).", "RPBE single point of a clean slab, with the search for lower states, in the DFT code (11 atoms): 130 s on 16 vCPUs (AMD EPYC).", "RPBE states of a free atom in the DFT code (1 atoms): 11 s on 8 vCPUs (AMD EPYC)."]}